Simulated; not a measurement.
{"formula": "Ta7Ir6", "space_group": "R-3m", "property": "Bader charges", "method": {"name": "r²SCAN, with Bader's analysis of the density", "program": "our DFT code", "known_error": "In our tests on over 100 crystals, our DFT code's and VASP's mean charges of an element differed by 0.01 e in the median, and by about 0.3 e at most, in perchlorates, where our DFT code's match a calculation with all the electrons."}, "notes": ["Sites are numbered by element in the order of the structure's list, and are given only where an element's atoms differ by 0.05 e or more.", "A Bader charge is not an oxidation state: in a salt it's usually smaller, and in an alloy it also counts how the atoms share the space.", "Our own script averages the atoms' charges, and gives any maximum of the density on a bond between two like atoms of a non-metal or metalloid to those atoms.", "Electrons between the atoms, as in an electride, count as an atom's unless the density has a maximum there.", "The values leave out spin–orbit coupling."], "caution": "The crystal's structure or ground state is in some doubt; see the notes after the results.", "values": {"mean_charges_e": {"Ta": 1.08, "Ir": -1.26}, "charges_of_unlike_sites_e": {"Ta1": 1.14, "Ta2": 1.19, "Ta3": 1.07, "Ta4": 0.94}, "mean_basin_volumes_Å3": {"Ta": 14.7, "Ir": 18.3}}, "structure": {"cell": {"a": 5.255, "c": 26.746}, "sites": [["Ta", "3a", 0, 0, 0], ["Ta", "6c", 0, 0, 0.1661], ["Ta", "6c", 0, 0, 0.3462], ["Ta", "6c", 0, 0, 0.4506], ["Ir", "18h", 0.1641, 0.8359, 0.7459]], "relaxed_in": "r²SCAN", "starting_structure": "a guess, made by putting other elements into another crystal's structure, and relaxing or resizing it with learned potentials"}, "ground_state": {"method": "r²SCAN", "program": "our DFT code", "energy_above_hull_meV_per_atom": 60, "magnetic_order": "none"}, "notes_on_the_results": {"notes": ["The remaining notes are on the crystal's structure and ground state.", "Spin–orbit coupling takes the ground state's density of states at the Fermi level from 0.84 to 0.66 per eV per atom. So large a change may come from a sharp peak, and is then unreliable."]}, "run_times": {"this_property": ["Our DFT code, r²SCAN single point with Bader charges (13 atoms, 500 k-points): 56 s on 4 vCPUs (Intel Xeon)."]}}